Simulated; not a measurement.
{"formula": "Rh3AgZn4", "space_group": "P4/mmm", "property": "plasma frequency and Fermi velocity", "method": {"name": "r²SCAN", "program": "The DFT code and BoltzTraP2 26.3.1", "known_error": "In our tests on 28 metals, its plasma frequencies missed the measured ones by 13% in the median and were mostly too high, most of all in the magnets Fe and FeSn, at 1.7 and 2.6 times the measured."}, "notes": ["BoltzTraP2 interpolated the bands from 180 irreducible k-points. The sums over the Fermi surface are at 300 K, without spin–orbit coupling. The plasma frequency is Drude's, unscreened. All electrons are taken to have one mean free path λ, which isn't calculated. Correlations that make electrons heavier are left out."], "values": {"plasma_frequency_eV": 5.39, "rms_fermi_velocity_1e5_m_per_s": 8.31, "resistivity_times_mean_free_path_1e-16_ohm_m2": 14.3, "lowest_plasma_frequency_eV": 5.23, "highest_plasma_frequency_eV": 5.47, "resistivity_times_mean_free_path_along_best_axis_1e-16_ohm_m2": 14.0, "resistivity_times_mean_free_path_along_worst_axis_1e-16_ohm_m2": 15.0}, "structure": {"cell": {"a": 4.244, "c": 6.089}, "sites": [["Rh", "1a", 0, 0, 0], ["Rh", "1b", 0, 0, 0.5], ["Rh", "1c", 0.5, 0.5, 0], ["Ag", "1d", 0.5, 0.5, 0.5], ["Zn", "4i", 0, 0.5, 0.2393]], "relaxed_in": "r²SCAN", "starting_structure": "a guess, made by putting other elements into another crystal's structure, and relaxing or resizing it with learned potentials"}, "ground_state": {"method": "r²SCAN", "program": "dft", "energy_above_hull_meV_per_atom": 0, "magnetic_order": "none"}, "notes_on_the_results": {"notes": ["The plasma frequency is 5.47 eV in the ab plane and 5.23 along c, with a root mean square of 5.39. On their own k-mesh, these sums have 0.22 states per eV and atom at the Fermi level.", "The resistivity times λ is 14.0 × 10⁻¹⁶ Ω m² in the ab plane and 15.0 along c, with a harmonic mean of 14.3."]}, "run_times": {"this_property": ["r²SCAN single point with band energies, 2 runs (8 atoms, 392 k-points): 18 s (bands at 75 k-points) and 23 s (bands at 180 k-points) on 4 vCPUs (AMD EPYC).", "r²SCAN single point with band energies (8 atoms, 392 k-points, bands at 320 k-points): 8 s on 16 vCPUs (AMD EPYC).", "BoltzTraP2, band interpolation and Boltzmann transport, 2 runs (8 atoms): 17 s (6 bands, 75 irreducible k-points) and 19 s (7 bands, 180 irreducible k-points) on 4 vCPUs (AMD EPYC).", "Together these used 7.3 vCPU-minutes."]}}